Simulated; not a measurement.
{"series": "Adsorption of oxidants on bare NiSi(010), in the setting Pnma, whose b is the shortest axis", "what_changes": "the oxidant", "about": "These values are gathered from the members' own records, and the series may have further members that aren't given here. A pair of members is compared in the methods that have both. The methods disagree on it if two put it in opposite orders, each by more than any stated margin, and it's otherwise too close to tell if one is within that margin. Signs are counted likewise. A percentage is null where the mean size is within the margin. Agreement between methods doesn't show that they're right.", "quantities": [{"quantity": "adsorption energy, in eV", "methods_and_checks": ["Plane-wave PAW DFT, with one adsorbate in a periodic slab's cell. A learned potential proposed the poses, r²SCAN+rVV10 relaxed the best, and the other functionals took its lowest structure, which they relaxed again on metals and left as it was elsewhere, so another form may be lower in them. Each value is for the lowest structure found in which the adsorbate stays whole, counted from the clean slab and the free adsorbate, and is negative for binding. A member that reacted in every start, or in effect in its lowest structure, is missing. Reactions weren't searched for and no barrier was calculated, so a member with no remark on a lower product may be only metastable too. Members can also differ in their cell, as each one's coverage shows, and unlike surfaces in their slab's thickness and in how fully they're ended."], "members": [{"member": "H2O", "note": "0.9 per nm²; O bonded to the surface's Si at 1.90 Å; counted from a metastable form of the clean slab; its class is unchecked against measurements", "r²SCAN+rVV10": -0.81, "rev-vdW-DF2": -0.61, "vdW-DF2": -0.28, "RPBE": -0.27}, {"member": "H2O2", "note": "0.9 per nm²; O bonded to the surface's Si at 1.88 Å; counted from a metastable form of the clean slab; the search also met a lower product of a reaction, at -6.76 eV in r²SCAN+rVV10; its class is unchecked against measurements; its own record has a doubt", "r²SCAN+rVV10": -0.94}, {"member": "O2", "note": "0.9 per nm²; O bonded to the surface's Si at 1.69 Å; counted from a metastable form of the clean slab; the search also met a lower product of a reaction, at -7.51 eV in r²SCAN+rVV10; its class is unchecked against measurements; its own record has a doubt", "r²SCAN+rVV10": -3.37}, {"member": "O3", "note": "0.9 per nm²; O bonded to the surface's Si at 1.70 Å; counted from a metastable form of the clean slab; the search also met a lower product of a reaction, at -12.46 eV in r²SCAN+rVV10; its class is unchecked against measurements; its own record has a doubt", "r²SCAN+rVV10": -5.24, "rev-vdW-DF2": -4.69}, {"member": "N2O", "note": "0.9 per nm²; O bonded to the surface's Si at 1.73 Å, with 4 Ni–Si bonds of the slab opened; counted from a metastable form of the clean slab; the search also met a lower product of a reaction, at -4.75 eV in r²SCAN+rVV10; its class is unchecked against measurements; its own record has a doubt", "r²SCAN+rVV10": -1.79, "rev-vdW-DF2": -1.6}, {"member": "CO2", "note": "0.9 per nm²; O bonded to the surface's Si at 1.68 Å; counted from a metastable form of the clean slab; its class is unchecked against measurements; its own record has a doubt", "r²SCAN+rVV10": -1.32, "rev-vdW-DF2": -1.07, "vdW-DF2": -0.72}], "agreement": {"margin": 0.05, "all methods": {"on_each_member's_sign": {"agree": 4, "disagree": 0}, "on_each_pair's_order": {"agree": 6, "disagree": 0}}, "rev-vdW-DF2 against r²SCAN+rVV10": {"on_each_member's_sign": {"agree": 4, "disagree": 0}, "on_each_pair's_order": {"agree": 6, "disagree": 0}, "mean_difference": 0.297, "mean_absolute_difference_as_percent_of_the_mean_size": 13.0, "mean_absolute_difference_in_changes_between_members_as_percent_of_their_mean_size": 8.2}, "vdW-DF2 against r²SCAN+rVV10": {"on_each_member's_sign": {"agree": 2, "disagree": 0}, "on_each_pair's_order": {"agree": 1, "disagree": 0}, "mean_difference": 0.565, "mean_absolute_difference_as_percent_of_the_mean_size": 53.1, "mean_absolute_difference_in_changes_between_members_as_percent_of_their_mean_size": 13.7}}}]}